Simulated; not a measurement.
{"reaction": "SiH2F2 + AlH3 → SiH3F + AlH2F", "what": "Exchange of ligands in the gas: F on Si changes places with H on the Al of AlH3.", "about": "One reaction of two uncharged molecules in the gas. The first is a precursor for atomic layer or chemical vapour deposition, a fragment of one or the product of its earlier exchanges, and the other a co-reactant, etchant, by-product or radical that it may meet. Such reactions run where doses overlap, and are only analogues of those on a surface. The reaction was listed by rule, so the same pair may react faster in another way, and its molecules may never have been made. Each is taken as a monomer, though some, such as BH3 and many of Al's, dimerise. Formulas show which atoms are joined, and no multiple bonds.", "method": {"program": "PySCF 2.15.1, in Gaussian basis sets with density fitting. Elements beyond Kr have scalar-relativistic core potentials, and lighter ones no relativity.", "search": "The learned potential OrbMol-v2 searched each molecule's shapes, conformers and spins. It sought the path from random guesses with the bonds half made, and by drawing the free molecules together, and followed each saddle down on both sides. Isomers of one complex are taken to interconvert freely.", "structures": "The lowest few forms of each molecule and the lowest path's saddles were relaxed in ωB97X-D3(BJ), in def2-TZVP with def2-SVP on C and H. So were that path's intermediates, and the reactants' complex and the deepest one where the potential binds them by over 34 kJ/mol, in one whole spin. That functional also gave the harmonic vibrations (by finite differences), the dipoles, the Mayer bond orders and the Hirshfeld charges, whose free atoms are spherical, spin-restricted Hartree–Fock ones.", "energies": "Single points on those structures in def2-TZVPD, with no counterpoise correction. ωB97M-V is the main method, and each molecule has the spin that is lowest in it. Open shells are unrestricted, and so is a singlet saddle, pair's complex or molecule with a partly filled d shell, where ωB97X-D3(BJ) finds that lower. Those states were tested for stability only in that functional, from which the others start. The d⁰ molecules of Cr, Ru and Os were tested too, unless a doubt says otherwise, but are taken as open shells only where all four functionals prefer that by 8 kJ/mol or more, since exact exchange favours it. Other singlet molecules are restricted and untested. r²SCAN has no exact exchange, and usually puts barriers too low. Spin–orbit coupling is left out, but for the levels of free O, OH and halogen atoms, which are from separate first-order PBE0 runs in our DFT code.", "CCSD(T)": "On restricted Hartree–Fock orbitals with a frozen core, in def2-TZVPP, plus MP2's change on going to def2-QZVPP. It isn't extrapolated to a complete basis. Transition metals' outer s and p shells, and the d shells of Ga to Br and In to I, are correlated in these valence bases with no counterpoise correction, which overbinds their saddles and complexes (by up to 26 kJ/mol, or 39%, in a few tests in MP2).", "thermal_terms": "Ideal gases at 1 bar, of rigid rotors with unscaled harmonic vibrations, each in one conformer. The entropy of modes under about 100 cm⁻¹ is damped by Grimme's formula. All the methods share these terms.", "rates": "Transition-state theory from the free reactants over each saddle, with Eckart's tunnelling. That is in series with their meeting, as hard spheres 5 Å across, and with the products' parting, by detailed balance with such a meeting (or for a single product, with its falling apart at kT/h). They're forward rates, in the limit of high pressure, with any complex in a steady state. An error of 10 kJ/mol changes one eightfold at 300 °C. The shared entropies' error can be tenfold too, and isn't in the spread."}, "known_errors": ["Against measurements on small molecules, ωB97M-V missed three of our five marks. Its reaction enthalpies are off by 7 kJ/mol on average (8%) in 27 cases with no transition metal, which passed, and by 20 (24%) in 14 with one, which missed. Its 16 rates of abstraction are off threefold on average, which passed. Its 12 other rates are off twentyfold, and their changes between like cases by 106%, which missed. The worst are its only two of transition metals: Ti(NMe2)4 with NH3 is ten million times too slow, for no known reason, and Fe(CO)4 with H2, which changes spin, 20,000 times too fast. Its 20 activation energies are off by 7 kJ/mol (42%), which missed. In that order CCSD(T), which lacks that Ti case, is off by 6%, 16%, elevenfold, eightfold and 21%. Four more cases have no calculated rate. Nearly all the rates are of silanes and germanes, and none is of Mo, W, Ru, Rh or Ir, nor of an exchange between centres, a silylation, an addition to an oxo or a transfer of O.", "In 47 random cases with a rate, most of them small, a separate search from other random starts gave one over ten times higher in 1 (2%), by 300,000 times, and over ten times lower in 2.", "DFT refines only the potential's lowest saddle for a stage, unless that fails. "], "molecules": {"SiH2F2": {"spin": "singlet", "reacting_bonds": ["Si–F 1.59 Å, order 1.12"], "charges_e": ["Si +0.53"], "dipole_D": 1.51, "symmetry_number": 2}, "AlH3": {"spin": "singlet", "reacting_bonds": ["Al–H 1.59 Å, order 0.95"], "charges_e": ["Al +0.49"], "dipole_D": 0.0, "symmetry_number": 6}, "SiH3F": {"spin": "singlet", "reacting_bonds": ["Si–H 1.48 Å, order 0.95"], "charges_e": ["Si +0.43"], "dipole_D": 1.32, "symmetry_number": 3}, "AlH2F": {"spin": "singlet", "reacting_bonds": ["Al–F 1.66 Å, order 1.08"], "charges_e": ["Al +0.61"], "dipole_D": 1.37, "symmetry_number": 2}}, "reaction_enthalpy_at_298_K_kJ_mol": {"ωB97M-V": -36.6, "PW6B95-D3(BJ)": -38.0, "PBE0-D3(BJ)": -37.7, "r²SCAN-D4": -37.9, "CCSD(T)": -37.9, "range": "1.4 kJ/mol, 4% of their mean size", "signs": "agree"}, "of_which_zero_point_kJ_mol": 3.5, "reaction_entropy_at_298_K_J_mol_K": 9.6, "ωB97M-V_reaction_free_energy_at_1_bar_kJ_mol": {"100 °C": -40.1, "200 °C": -41.0, "300 °C": -41.9, "400 °C": -42.8}, "paths": [{"whole_spin": "singlet", "tries": 192, "path": "The lowest found. A lower one may exist.", "stages": [{"saddle_between": "the reactants' complex and the products' complex, by descents in DFT", "imaginary_mode_cm-1": "232i", "enthalpy_over_the_free_reactants_at_298_K_kJ_mol": {"ωB97M-V": -11.0, "PW6B95-D3(BJ)": -18.6, "PBE0-D3(BJ)": -18.2, "r²SCAN-D4": -23.2, "CCSD(T)": -7.1, "range": "16.1 kJ/mol, 103% of their mean size", "signs": "agree"}, "of_which_zero_point_kJ_mol": 12.0, "entropy_at_298_K_J_mol_K": -145.6, "parting": ["Si–F 1.90 Å, order 0.50", "Al–H 1.73 Å, order 0.41"], "forming": ["Si–H 1.65 Å, order 0.53", "Al–F 1.79 Å, order 0.63"], "other_bonds_between_the_two": ["Si–Al 2.75 Å, order 0.21"], "charge_on_the_first_reactants_atoms_e": -0.07, "structure_Å": "F 0.00 0.00 0.00; Si -1.52 -0.49 -0.20; H -1.92 -0.48 -1.61; H -1.35 -1.86 0.35; F -1.94 1.34 0.12; Al -3.61 1.05 0.71; H -3.71 1.33 2.26; H -4.70 1.33 -0.38; H -3.01 -0.57 0.52"}], "lowest_complexes_found": [{"what": "the products' complex", "enthalpy_over_the_free_reactants_at_298_K_kJ_mol": {"ωB97M-V": -89.8, "PW6B95-D3(BJ)": -91.4, "PBE0-D3(BJ)": -87.7, "r²SCAN-D4": -93.4, "range": "5.7 kJ/mol, 6% of their mean size", "signs": "agree"}, "entropy_at_298_K_J_mol_K": -131.6, "parting": ["Si–F 2.76 Å, order 0.07", "Al–H 3.52 Å, order 0.00"], "forming": ["Si–H 1.47 Å, order 0.97", "Al–F 1.69 Å, order 0.93"], "other_bonds_between_the_two": ["F–Al 1.99 Å, order 0.34"], "charge_on_the_first_reactants_atoms_e": -0.05}, {"what": "the reactants' complex", "enthalpy_over_the_free_reactants_at_298_K_kJ_mol": {"ωB97M-V": -37.3, "PW6B95-D3(BJ)": -40.7, "PBE0-D3(BJ)": -39.6, "r²SCAN-D4": -42.0, "range": "4.7 kJ/mol, 12% of their mean size", "signs": "agree"}, "entropy_at_298_K_J_mol_K": -134.0, "parting": ["Si–F 1.67 Å, order 0.82", "Al–H 1.62 Å, order 0.78"], "forming": ["Si–H 2.31 Å, order 0.17", "Al–F 2.00 Å, order 0.34"], "charge_on_the_first_reactants_atoms_e": 0.11}]}], "rates": {"°C": [100, 200, 300, 400], "log10_rate_constant_cm3_per_molecule_and_s": {"ωB97M-V": [-12.5, -12.6, -12.7, -12.7], "PW6B95-D3(BJ)": [-11.4, -11.8, -12.0, -12.1], "PBE0-D3(BJ)": [-11.5, -11.8, -12.0, -12.1], "r²SCAN-D4": [-10.8, -11.3, -11.6, -11.8], "CCSD(T)": [-13.0, -13.1, -13.0, -13.0], "range": [2.2, 1.8, 1.4, 1.2]}, "ωB97M-V_log10_chance_per_collision": [-3.2, -3.4, -3.5, -3.5], "ωB97M-V_limited_at_300_°C_by": "a saddle", "ωB97M-V_tunnelling_factor_at_the_highest_saddle": [1.0, 1.0, 1.0, 1.0]}, "doubts": ["Some of these results are doubtful; see the notes after them."], "notes_on_the_results": {"doubts": ["Its highest saddle lies below the free reactants in electronic energy, where transition-state theory overstates the rate. No barrier was sought on the way into the complex before it."]}, "run_times": ["search over shapes, conformers and spins, with the learned potential OrbMol-v2, 4 runs (4 to 5 atoms): 10 to 14 s each on 4 vCPUs (AMD EPYC, Intel Xeon).", "ωB97X-D3(BJ) relaxations and vibrations, and single points in four functionals, in PySCF, 4 runs (4 to 5 atoms): 15 to 47 s each on 4 vCPUs (AMD EPYC).", "search for a reaction's path, with the learned potential OrbMol-v2, 2 runs (9 atoms): 156 to 337 s each on 16 vCPUs (AMD EPYC).", "ωB97X-D3(BJ) saddle search and vibrations, and single points in four functionals, in PySCF (9 atoms): 750 s on 8 vCPUs (Intel Xeon).", "ωB97X-D3(BJ) relaxation of a complex, its vibrations, and single points in four functionals, in PySCF, 2 runs (9 atoms): 174 to 286 s each on 8 vCPUs (AMD EPYC).", "CCSD(T) in a triple-zeta basis, and MP2 in that and a quadruple-zeta one, in PySCF (9 atoms): 340 s on 8 vCPUs (Intel Xeon).", "CCSD(T) in a triple-zeta basis, and MP2 in that and a quadruple-zeta one, in PySCF, 4 runs (4 to 5 atoms): 7 to 49 s each on 4 vCPUs (AMD EPYC)."]}